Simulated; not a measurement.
{"series": "Thermal ALD on NiSi(010) with SiH2I2", "what_changes": "the metal's precursor", "about": "These values are gathered from the members' own records, and the series may have further members that aren't given here. A pair of members is compared in the methods that have both. The methods disagree on it if two put it in opposite orders, each by more than any stated margin, and it's otherwise too close to tell if one is within that margin. Signs are counted likewise. A percentage is null where the mean size is within the margin. Agreement between methods doesn't show that they're right.", "quantities": [{"quantity": "the lowest temperature at which the film grows, limited or not, in K", "methods_and_checks": ["Our own mean-field simulations of thermal ALD on one face of the film, every 25 °C from 50 to 650 °C, with rate constants from plane-wave DFT: rev-vdW-DF2's structures and vibrations, and each functional's single points. Doses are 10 Pa of the precursor for 2 s and 100 Pa of each co-reactant for 10 s. optB88-vdW is close kin to rev-vdW-DF2, and RPBE has no dispersion, which can give a molecule a false barrier to landing. The model has only the film's own surface and buries free carbon only where a quantity says so, so it can miss the decomposition that ends a real window. It assumes that by-products never return, so that an uphill cycle can run, that a dose of Si or B limits itself, and that just one layer of a compound film can react in a cycle, and mixes freely. It also assumes that H and a co-reactant's own species don't crowd the precursor's, though in DFT's layers they do. Many windows rest on that, so a note gives rev-vdW-DF2's value with shared crowding where it differs. Each cycle has its own list of steps, whose choice can change a carbon-bearing precursor's growth hundreds of times, and decide whether there is any. A full layer can jam, since a step's products need their whole size in it, which can give a false lack of growth. Growth can be very sensitive to those sizes: making one residue 7% smaller cut one cycle's a hundredfold, and giving fragments that differ only in H their own sizes, in place of one, moved some onsets by over 200 K, in several functionals alike. Growth counts as the film's where it's near its composition, the precursor doesn't go on depositing with its residues, and no one foreign solid stays favoured, with over one atom a nm² of its foreign elements on the face, through all the doses (in unlimited growth, the precursor's) of the last cycle, or of most of the last ones where they swing. One usually is after some dose, so a real film may be impure. Growth doesn't count as self-limited where a longer dose of the precursor, or of a co-reactant with Al or Zn, was found to raise the deposit steeply, to several layers. All four functionals put every checked deposition from a halide, a carbonyl or RuO4 too far uphill, by about half of its enthalpy's mean size, so a lack of growth, or etching, may be false even where they agree. This model missed our pass mark against published processes (70% of each outcome right, and temperatures within 50 K, better than guessing their median and 75% in order). So did an earlier version, whose cases guided its changes. It ran at its own doses, on flat faces, and is fitted to no case, but wasn't built blind to any. Growth counted, self-limited or not, at any temperature that the paper tried, unless one foreign solid stayed favoured. The figures are rev-vdW-DF2's. Its new cases are too few for a pass. Of 6 processes that grew the metal, it grew it in 3, but all of those are just old cases with one more dose. In 6 that grew an oxide or a nitride, it grew no metal, but nothing else either. For 7 precursors, its temperatures of decomposition were a mean 219 K from the published ones (42% of the absolute temperature; +162 K with its sign), or 120 K (23%; +40 K) if their carbon can become graphite, against 85 K for guessing their median. Many of the published ones are only upper bounds, and one is disputed. On the old cases, which are no test of the changes, it grew the metal in 19 of the 24 that did (RPBE in 4, and rev-vdW-DF2 in 2 if every adsorbate crowds every other), and wrongly in 3 of the 11 that didn't. It was off by 78 K (16%; +58 K) in 18 lowest reported temperatures of growth, against 47 K for guessing, and by 267 K (50%; +255 K) in 8 of decomposition, or 126 K (24%; +37 K) with graphite, against 86 K. Temperatures outside 50 to 650 °C count as those ends, and without graphite 9 of the 15 precursors didn't decompose below 650 °C. Most of the processes that grew the metal burn the ligands of Ru, Rh or Ir, and none confirms the model's growth from a chloride, or of a silicide or an aluminide. The model also missed our pass mark on published processes for Co, Cu, Ni, Pt, W and four nitrides, with no silicide or aluminide among them. They were listed beforehand, but the model was then changed after runs on closely related cycles, and a few weren't calculated. In rev-vdW-DF2 it grew the metal in 13 of 15 that did (7 if every adsorbate crowds every other, and 4 in RPBE), though two of those were only a Cu precursor's own decomposition. The count stayed at 13 until more of nitrogen's steps were added, which made it 14, but that came after these results had been seen, so the gain is no test. It grew the metal in just 2 of 12 more that had been set aside as poorer tests. It grew a conducting nitride in 2 of 10 that did, and only from 450 °C. Of 28 that gave an oxide, another nitride or nothing, it wrongly grew the conductor in 11 (4 with that crowding), and nothing in 14. With O₂ or O₃ as the only co-reactant, all 12 processes of Co, Cu, Ni and W really gave oxides, but it gave the metal in 7. It was off by a mean 122 K (23% of the absolute temperature; +89 K with its sign) in 11 lowest reported temperatures of growth, most of all on the nitrides, against 79 K for guessing their median. In 11 temperatures of decomposition, many only bounds and none on Cu or Ni, it was off by 264 K (51%; +264 K), or 135 K (26%; +84 K) with graphite, against 66 K. Those figures count as 650 °C the 2 that didn't grow below that, and the 7 that didn't decompose (1 with graphite)."], "members": [{"member": "Ni(CH2CHCH2)2", "note": "None up to 923 K in rev-vdW-DF2, r²SCAN+rVV10, optB88-vdW and RPBE. How much of it would form wasn't calculated. Any metal from the precursor by itself grows at this compound face's rates, though it would soon cover the face, so such growth may be false. As the precursor lands, a ligand already lets go of much of its hold on the metal, so its binding includes that, and its first barriers aren't those of the whole molecule. Whether a search finds such a form is partly chance, and can make similar precursors' binding differ by over 2 eV. The precursor's carbon has no sink in the model's main runs, so any that stays shuts the face, and limits the growth by assumption. A lack of deposition by the precursor alone, or a window's upper end, is therefore no sign that it's stable. In the other limit, if its carbon can also become graphite with no barrier, which may be too easy, the precursor alone first goes on depositing at 150 °C in rev-vdW-DF2. Only bare C atoms and chains become graphite, so any other fragments can jam the face, and delay that by over 100 K. Near or below the simulated amounts of Ni*, DFT's layers rebuild the face or react, so their saturation is unsure, and a real face may go on reacting."}, {"member": "Ni(CH2CHCH2)Cp", "note": "None up to 923 K in rev-vdW-DF2, r²SCAN+rVV10 and optB88-vdW. How much of it would form wasn't calculated. Any metal from the precursor by itself grows at this compound face's rates, though it would soon cover the face, so such growth may be false. As the precursor lands, a ligand already lets go of much of its hold on the metal, so its binding includes that, and its first barriers aren't those of the whole molecule. Whether a search finds such a form is partly chance, and can make similar precursors' binding differ by over 2 eV. The precursor's carbon has no sink in the model's main runs, so any that stays shuts the face, and limits the growth by assumption. A lack of deposition by the precursor alone, or a window's upper end, is therefore no sign that it's stable. In the other limit, if its carbon can also become graphite with no barrier, which may be too easy, the precursor alone first goes on depositing at 175 °C in rev-vdW-DF2. Only bare C atoms and chains become graphite, so any other fragments can jam the face, and delay that by over 100 K. Growth counts as self-limited at 450 to 475 °C in RPBE, though it's unlimited at a lower temperature. Only thresholds tell the two apart, so it may still rise in step with the dose. In rev-vdW-DF2 at 375 to 400 °C a dose converts or removes nearly all of the main solid in the one layer within reach, so with a deeper reach it might go on. Near or below the simulated amounts of Ni*, DFT's layers rebuild the face or react, so their saturation is unsure, and a real face may go on reacting.", "RPBE": 723.0}, {"member": "Ni(CO)4", "note": "None up to 923 K in rev-vdW-DF2, r²SCAN+rVV10 and optB88-vdW. Any metal from the precursor by itself grows at this compound face's rates, though it would soon cover the face, so such growth may be false. The precursor's carbon has no sink in the model's main runs, so any that stays shuts the face, and limits the growth by assumption. A lack of deposition by the precursor alone, or a window's upper end, is therefore no sign that it's stable. In the other limit, if its carbon can also become graphite with no barrier, which may be too easy, the precursor alone first goes on depositing at 50 °C in rev-vdW-DF2. Only bare C atoms and chains become graphite, so any other fragments can jam the face, and delay that by over 100 K. Near or below the simulated amounts of Ni*, DFT's layers rebuild the face or react, so their saturation is unsure, and a real face may go on reacting.", "RPBE": 548.0}, {"member": "Ni(EtCp)2", "note": "None up to 923 K in rev-vdW-DF2, r²SCAN+rVV10, optB88-vdW and RPBE. In rev-vdW-DF2 and optB88-vdW it may lie at a temperature above 673 K whose equations couldn't be integrated. How much of it would form wasn't calculated. Any metal from the precursor by itself grows at this compound face's rates, though it would soon cover the face, so such growth may be false. The precursor's carbon has no sink in the model's main runs, so any that stays shuts the face, and limits the growth by assumption. A lack of deposition by the precursor alone, or a window's upper end, is therefore no sign that it's stable. In the other limit, if its carbon can also become graphite with no barrier, which may be too easy, the precursor alone first goes on depositing at 400 °C in rev-vdW-DF2. Only bare C atoms and chains become graphite, so any other fragments can jam the face, and delay that by over 100 K. Growth counts as self-limited at 325 to 400 °C in optB88-vdW, though it's unlimited at a lower temperature. Only thresholds tell the two apart, so it may still rise in step with the dose. "}, {"member": "Ni(Me-amd)2", "note": "None up to 923 K in rev-vdW-DF2, r²SCAN+rVV10, optB88-vdW and RPBE. How much of it would form wasn't calculated. Any metal from the precursor by itself grows at this compound face's rates, though it would soon cover the face, so such growth may be false. As the precursor lands, a ligand already lets go of much of its hold on the metal, so its binding includes that, and its first barriers aren't those of the whole molecule. Whether a search finds such a form is partly chance, and can make similar precursors' binding differ by over 2 eV. The precursor's carbon has no sink in the model's main runs, so any that stays shuts the face, and limits the growth by assumption. A lack of deposition by the precursor alone, or a window's upper end, is therefore no sign that it's stable. In the other limit, if its carbon can also become graphite with no barrier, which may be too easy, the precursor alone first goes on depositing at 175 °C in rev-vdW-DF2. Only bare C atoms and chains become graphite, so any other fragments can jam the face, and delay that by over 100 K. Growth counts as self-limited at 225 to 250 °C in r²SCAN+rVV10, though it's unlimited at a lower temperature. Only thresholds tell the two apart, so it may still rise in step with the dose. At 325 °C in optB88-vdW the cycles don't settle, but swing, and their mean is given. Such swings need the model's uniform layer, and may not be real. In rev-vdW-DF2 at 175 to 225 °C a dose converts or removes nearly all of the main solid in the one layer within reach, so with a deeper reach it might go on. Near or below the simulated amounts of Ni*, DFT's layers rebuild the face or react, so their saturation is unsure, and a real face may go on reacting."}, {"member": "Ni(PF3)4", "note": "None up to 923 K in rev-vdW-DF2, r²SCAN+rVV10, optB88-vdW and RPBE. "}, {"member": "Ni(acac)2", "note": "None up to 923 K in rev-vdW-DF2, r²SCAN+rVV10, optB88-vdW and RPBE. The cycles already deposit from 373 K in optB88-vdW (solid SiO2), and only the favouring of that solid keeps this from counting. How much of it would form wasn't calculated. As the precursor lands, a ligand already lets go of much of its hold on the metal, so its binding includes that, and its first barriers aren't those of the whole molecule. Whether a search finds such a form is partly chance, and can make similar precursors' binding differ by over 2 eV. The precursor's carbon has no sink in the model's main runs, so any that stays shuts the face, and limits the growth by assumption. A lack of deposition by the precursor alone, or a window's upper end, is therefore no sign that it's stable. In the other limit, if its carbon can also become graphite with no barrier, which may be too easy, the precursor alone still stops up to 650 °C in rev-vdW-DF2. Other residues, or fragments that don't reach bare C, can still shut the face, so that is no sign of stability either. Near or below the simulated amounts of O*, DFT's layers rebuild the face or react, so their saturation is unsure, and a real face may go on reacting."}, {"member": "Ni(dmap)2", "note": "None up to 923 K in rev-vdW-DF2, r²SCAN+rVV10, optB88-vdW and RPBE. With shared crowding, 398 K. How much of it would form wasn't calculated. Any metal from the precursor by itself grows at this compound face's rates, though it would soon cover the face, so such growth may be false. As the precursor lands, a ligand already lets go of much of its hold on the metal, so its binding includes that, and its first barriers aren't those of the whole molecule. Whether a search finds such a form is partly chance, and can make similar precursors' binding differ by over 2 eV. The precursor's carbon has no sink in the model's main runs, so any that stays shuts the face, and limits the growth by assumption. A lack of deposition by the precursor alone, or a window's upper end, is therefore no sign that it's stable. In the other limit, if its carbon can also become graphite with no barrier, which may be too easy, the precursor alone first goes on depositing at 200 °C in rev-vdW-DF2. Only bare C atoms and chains become graphite, so any other fragments can jam the face, and delay that by over 100 K. In rev-vdW-DF2 at 200 to 350 °C a dose converts or removes nearly all of the main solid in the one layer within reach, so with a deeper reach it might go on. Near or below the simulated amounts of Ni* and O*, DFT's layers rebuild the face or react, so their saturation is unsure, and a real face may go on reacting."}, {"member": "Ni(iPr-amd)2", "note": "None up to 923 K in rev-vdW-DF2, r²SCAN+rVV10 and optB88-vdW. Any metal from the precursor by itself grows at this compound face's rates, though it would soon cover the face, so such growth may be false. As the precursor lands, a ligand already lets go of much of its hold on the metal, so its binding includes that, and its first barriers aren't those of the whole molecule. Whether a search finds such a form is partly chance, and can make similar precursors' binding differ by over 2 eV. The precursor's carbon has no sink in the model's main runs, so any that stays shuts the face, and limits the growth by assumption. A lack of deposition by the precursor alone, or a window's upper end, is therefore no sign that it's stable. In the other limit, if its carbon can also become graphite with no barrier, which may be too easy, the precursor alone still stops up to 650 °C in rev-vdW-DF2. Other residues, or fragments that don't reach bare C, can still shut the face, so that is no sign of stability either. Near or below the simulated amounts of N*, DFT's layers rebuild the face or react, so their saturation is unsure, and a real face may go on reacting."}, {"member": "Ni(iPr-dad)2", "note": "None up to 923 K in rev-vdW-DF2, r²SCAN+rVV10 and optB88-vdW. Any metal from the precursor by itself grows at this compound face's rates, though it would soon cover the face, so such growth may be false. The precursor's carbon has no sink in the model's main runs, so any that stays shuts the face, and limits the growth by assumption. A lack of deposition by the precursor alone, or a window's upper end, is therefore no sign that it's stable. In the other limit, if its carbon can also become graphite with no barrier, which may be too easy, the precursor alone first goes on depositing at 625 °C in rev-vdW-DF2. Only bare C atoms and chains become graphite, so any other fragments can jam the face, and delay that by over 100 K. Growth counts as self-limited at 225 to 400 °C in RPBE, though it's unlimited at a lower temperature. Only thresholds tell the two apart, so it may still rise in step with the dose. Near or below the simulated amounts of N*, DFT's layers rebuild the face or react, so their saturation is unsure, and a real face may go on reacting."}, {"member": "Ni(tmeda)Cl2", "note": "At 275 °C in rev-vdW-DF2; 300 °C in optB88-vdW; 275 °C in RPBE the deposit's ratio of Si to Ni is over an eighth off 1, so some or all of it is another silicide or the metal, though it counts as NiSi. Any metal from the precursor by itself grows at this compound face's rates, though it would soon cover the face, so such growth may be false. The precursor's carbon has no sink in the model's main runs, so any that stays shuts the face, and limits the growth by assumption. A lack of deposition by the precursor alone, or a window's upper end, is therefore no sign that it's stable. Only bare C atoms and chains become graphite, so any other fragments can jam the face, and delay that by over 100 K. Each functional takes free Ni(tmeda)Cl2 at its own lowest spin, with 0 unpaired electrons in rev-vdW-DF2, but 2 in r²SCAN+rVV10 and 2 in RPBE. On the face they all began from rev-vdW-DF2's spin, so one that favours another may bind it too weakly, by up to several tenths of an eV. In rev-vdW-DF2 at 175 to 400 °C a dose converts or removes nearly all of the main solid in the one layer within reach, so with a deeper reach it might go on. Near or below the simulated amounts of Ni*, DFT's layers rebuild the face or react, so their saturation is unsure, and a real face may go on reacting.", "rev-vdW-DF2": 448.0, "RPBE": 548.0}, {"member": "NiCl2", "note": "With shared crowding, none. At 275 °C rev-vdW-DF2 favours solid NiCl2 after NiCl2, by 0.15 eV an atom. The model keeps such atoms on top, for another dose to remove, so a real film may be less pure, or that solid. At 300 °C in rev-vdW-DF2; 250 to 275 and 325 °C in optB88-vdW; 300 and 575 to 650 °C in RPBE the deposit's ratio of Si to Ni is over an eighth off 1, so some or all of it is another silicide or the metal, though it counts as NiSi. For this halide the functionals may err downhill. rev-vdW-DF2's enthalpy of NiCl2(g) → Ni(s) + Cl2(g) at 25 °C is 0.29 eV, 63% under CCSD(T)'s 0.78 (which uses the metal's measured sublimation), and optB88-vdW's is near it. So their growth, above all by the precursor alone, may be false or begin too cold. Any metal from the precursor by itself grows at this compound face's rates, though it would soon cover the face, so such growth may be false. In rev-vdW-DF2 NiCl2's dose is over 10,000 times its vapour pressure at 50 to 275 °C, so it would probably just condense there. The model doesn't let it, so any growth there may be false. Growth counts as self-limited at 250 to 300 °C in rev-vdW-DF2; 225 to 325 °C in optB88-vdW, though it's unlimited at a lower temperature. Only thresholds tell the two apart, so it may still rise in step with the dose. At 250 °C in r²SCAN+rVV10; 250 to 275 °C in optB88-vdW the cycles don't settle, but swing, and their mean is given. Such swings need the model's uniform layer, and may not be real. In rev-vdW-DF2 at 250 to 400 °C a dose converts or removes nearly all of the main solid in the one layer within reach, so with a deeper reach it might go on. Near or below the simulated amounts of Ni*, DFT's layers rebuild the face or react, so their saturation is unsure, and a real face may go on reacting.", "RPBE": 573.0}, {"member": "NiCp(NO)", "note": "None up to 923 K in rev-vdW-DF2, r²SCAN+rVV10, optB88-vdW and RPBE. Any metal from the precursor by itself grows at this compound face's rates, though it would soon cover the face, so such growth may be false. The precursor's carbon has no sink in the model's main runs, so any that stays shuts the face, and limits the growth by assumption. A lack of deposition by the precursor alone, or a window's upper end, is therefore no sign that it's stable. In the other limit, if its carbon can also become graphite with no barrier, which may be too easy, the precursor alone still stops up to 650 °C in rev-vdW-DF2. Other residues, or fragments that don't reach bare C, can still shut the face, so that is no sign of stability either. "}, {"member": "NiCp2", "note": "None up to 923 K in rev-vdW-DF2, r²SCAN+rVV10, optB88-vdW and RPBE. The cycles already deposit from 398 K in optB88-vdW (solid SiC), and only the favouring of that solid keeps this from counting. How much of it would form wasn't calculated. Any metal from the precursor by itself grows at this compound face's rates, though it would soon cover the face, so such growth may be false. The precursor's carbon has no sink in the model's main runs, so any that stays shuts the face, and limits the growth by assumption. A lack of deposition by the precursor alone, or a window's upper end, is therefore no sign that it's stable. In the other limit, if its carbon can also become graphite with no barrier, which may be too easy, the precursor alone first goes on depositing at 375 °C in rev-vdW-DF2. Only bare C atoms and chains become graphite, so any other fragments can jam the face, and delay that by over 100 K. Growth counts as self-limited at 600 to 650 °C in rev-vdW-DF2; 600 to 650 °C in optB88-vdW, but may not be saturated, since at up to 100 K less the deposit rises steeply with a longer dose. "}]}, {"quantity": "the lowest temperature at which the precursor by itself goes on depositing its metal, or a carbide, nitride, oxide or phosphide of it, in K", "methods_and_checks": ["Our own mean-field simulations of thermal ALD on one face of the film, every 25 °C from 50 to 650 °C, with rate constants from plane-wave DFT: rev-vdW-DF2's structures and vibrations, and each functional's single points. Doses are 10 Pa of the precursor for 2 s and 100 Pa of each co-reactant for 10 s. optB88-vdW is close kin to rev-vdW-DF2, and RPBE has no dispersion, which can give a molecule a false barrier to landing. The model has only the film's own surface and buries free carbon only where a quantity says so, so it can miss the decomposition that ends a real window. It assumes that by-products never return, so that an uphill cycle can run, that a dose of Si or B limits itself, and that just one layer of a compound film can react in a cycle, and mixes freely. It also assumes that H and a co-reactant's own species don't crowd the precursor's, though in DFT's layers they do. Many windows rest on that, so a note gives rev-vdW-DF2's value with shared crowding where it differs. Each cycle has its own list of steps, whose choice can change a carbon-bearing precursor's growth hundreds of times, and decide whether there is any. A full layer can jam, since a step's products need their whole size in it, which can give a false lack of growth. Growth can be very sensitive to those sizes: making one residue 7% smaller cut one cycle's a hundredfold, and giving fragments that differ only in H their own sizes, in place of one, moved some onsets by over 200 K, in several functionals alike. Growth counts as the film's where it's near its composition, the precursor doesn't go on depositing with its residues, and no one foreign solid stays favoured, with over one atom a nm² of its foreign elements on the face, through all the doses (in unlimited growth, the precursor's) of the last cycle, or of most of the last ones where they swing. One usually is after some dose, so a real film may be impure. Growth doesn't count as self-limited where a longer dose of the precursor, or of a co-reactant with Al or Zn, was found to raise the deposit steeply, to several layers. All four functionals put every checked deposition from a halide, a carbonyl or RuO4 too far uphill, by about half of its enthalpy's mean size, so a lack of growth, or etching, may be false even where they agree. This model missed our pass mark against published processes (70% of each outcome right, and temperatures within 50 K, better than guessing their median and 75% in order). So did an earlier version, whose cases guided its changes. It ran at its own doses, on flat faces, and is fitted to no case, but wasn't built blind to any. Growth counted, self-limited or not, at any temperature that the paper tried, unless one foreign solid stayed favoured. The figures are rev-vdW-DF2's. Its new cases are too few for a pass. Of 6 processes that grew the metal, it grew it in 3, but all of those are just old cases with one more dose. In 6 that grew an oxide or a nitride, it grew no metal, but nothing else either. For 7 precursors, its temperatures of decomposition were a mean 219 K from the published ones (42% of the absolute temperature; +162 K with its sign), or 120 K (23%; +40 K) if their carbon can become graphite, against 85 K for guessing their median. Many of the published ones are only upper bounds, and one is disputed. On the old cases, which are no test of the changes, it grew the metal in 19 of the 24 that did (RPBE in 4, and rev-vdW-DF2 in 2 if every adsorbate crowds every other), and wrongly in 3 of the 11 that didn't. It was off by 78 K (16%; +58 K) in 18 lowest reported temperatures of growth, against 47 K for guessing, and by 267 K (50%; +255 K) in 8 of decomposition, or 126 K (24%; +37 K) with graphite, against 86 K. Temperatures outside 50 to 650 °C count as those ends, and without graphite 9 of the 15 precursors didn't decompose below 650 °C. Most of the processes that grew the metal burn the ligands of Ru, Rh or Ir, and none confirms the model's growth from a chloride, or of a silicide or an aluminide. The model also missed our pass mark on published processes for Co, Cu, Ni, Pt, W and four nitrides, with no silicide or aluminide among them. They were listed beforehand, but the model was then changed after runs on closely related cycles, and a few weren't calculated. In rev-vdW-DF2 it grew the metal in 13 of 15 that did (7 if every adsorbate crowds every other, and 4 in RPBE), though two of those were only a Cu precursor's own decomposition. The count stayed at 13 until more of nitrogen's steps were added, which made it 14, but that came after these results had been seen, so the gain is no test. It grew the metal in just 2 of 12 more that had been set aside as poorer tests. It grew a conducting nitride in 2 of 10 that did, and only from 450 °C. Of 28 that gave an oxide, another nitride or nothing, it wrongly grew the conductor in 11 (4 with that crowding), and nothing in 14. With O₂ or O₃ as the only co-reactant, all 12 processes of Co, Cu, Ni and W really gave oxides, but it gave the metal in 7. It was off by a mean 122 K (23% of the absolute temperature; +89 K with its sign) in 11 lowest reported temperatures of growth, most of all on the nitrides, against 79 K for guessing their median. In 11 temperatures of decomposition, many only bounds and none on Cu or Ni, it was off by 264 K (51%; +264 K), or 135 K (26%; +84 K) with graphite, against 66 K. Those figures count as 650 °C the 2 that didn't grow below that, and the 7 that didn't decompose (1 with graphite)."], "members": [{"member": "Ni(CH2CHCH2)2", "note": "Any metal from the precursor by itself grows at this compound face's rates, though it would soon cover the face, so such growth may be false. As the precursor lands, a ligand already lets go of much of its hold on the metal, so its binding includes that, and its first barriers aren't those of the whole molecule. Whether a search finds such a form is partly chance, and can make similar precursors' binding differ by over 2 eV. The precursor's carbon has no sink in the model's main runs, so any that stays shuts the face, and limits the growth by assumption. A lack of deposition by the precursor alone, or a window's upper end, is therefore no sign that it's stable. In the other limit, if its carbon can also become graphite with no barrier, which may be too easy, the precursor alone first goes on depositing at 150 °C in rev-vdW-DF2. Only bare C atoms and chains become graphite, so any other fragments can jam the face, and delay that by over 100 K. Near or below the simulated amounts of Ni*, DFT's layers rebuild the face or react, so their saturation is unsure, and a real face may go on reacting.", "rev-vdW-DF2": 448.0}, {"member": "Ni(CH2CHCH2)Cp", "note": "With shared crowding, 598 K. Any metal from the precursor by itself grows at this compound face's rates, though it would soon cover the face, so such growth may be false. As the precursor lands, a ligand already lets go of much of its hold on the metal, so its binding includes that, and its first barriers aren't those of the whole molecule. Whether a search finds such a form is partly chance, and can make similar precursors' binding differ by over 2 eV. The precursor's carbon has no sink in the model's main runs, so any that stays shuts the face, and limits the growth by assumption. A lack of deposition by the precursor alone, or a window's upper end, is therefore no sign that it's stable. In the other limit, if its carbon can also become graphite with no barrier, which may be too easy, the precursor alone first goes on depositing at 175 °C in rev-vdW-DF2. Only bare C atoms and chains become graphite, so any other fragments can jam the face, and delay that by over 100 K. Near or below the simulated amounts of Ni*, DFT's layers rebuild the face or react, so their saturation is unsure, and a real face may go on reacting.", "rev-vdW-DF2": 798.0, "r²SCAN+rVV10": 873.0, "optB88-vdW": 773.0, "RPBE": 548.0}, {"member": "Ni(CO)4", "note": "Perhaps lower in rev-vdW-DF2 and optB88-vdW. Any metal from the precursor by itself grows at this compound face's rates, though it would soon cover the face, so such growth may be false. The precursor's carbon has no sink in the model's main runs, so any that stays shuts the face, and limits the growth by assumption. A lack of deposition by the precursor alone, or a window's upper end, is therefore no sign that it's stable. In the other limit, if its carbon can also become graphite with no barrier, which may be too easy, the precursor alone first goes on depositing at 50 °C in rev-vdW-DF2. Only bare C atoms and chains become graphite, so any other fragments can jam the face, and delay that by over 100 K. Near or below the simulated amounts of Ni*, DFT's layers rebuild the face or react, so their saturation is unsure, and a real face may go on reacting.", "r²SCAN+rVV10": 348.0, "RPBE": 598.0}, {"member": "Ni(EtCp)2", "note": "No temperature can be given in r²SCAN+rVV10 and RPBE. With shared crowding, 448 K. Any metal from the precursor by itself grows at this compound face's rates, though it would soon cover the face, so such growth may be false. The precursor's carbon has no sink in the model's main runs, so any that stays shuts the face, and limits the growth by assumption. A lack of deposition by the precursor alone, or a window's upper end, is therefore no sign that it's stable. In the other limit, if its carbon can also become graphite with no barrier, which may be too easy, the precursor alone first goes on depositing at 400 °C in rev-vdW-DF2. Only bare C atoms and chains become graphite, so any other fragments can jam the face, and delay that by over 100 K.", "rev-vdW-DF2": 723.0}, {"member": "Ni(Me-amd)2", "note": "Any metal from the precursor by itself grows at this compound face's rates, though it would soon cover the face, so such growth may be false. As the precursor lands, a ligand already lets go of much of its hold on the metal, so its binding includes that, and its first barriers aren't those of the whole molecule. Whether a search finds such a form is partly chance, and can make similar precursors' binding differ by over 2 eV. The precursor's carbon has no sink in the model's main runs, so any that stays shuts the face, and limits the growth by assumption. A lack of deposition by the precursor alone, or a window's upper end, is therefore no sign that it's stable. In the other limit, if its carbon can also become graphite with no barrier, which may be too easy, the precursor alone first goes on depositing at 175 °C in rev-vdW-DF2. Only bare C atoms and chains become graphite, so any other fragments can jam the face, and delay that by over 100 K. Near or below the simulated amounts of Ni*, DFT's layers rebuild the face or react, so their saturation is unsure, and a real face may go on reacting.", "rev-vdW-DF2": 448.0, "optB88-vdW": 448.0, "RPBE": 423.0}, {"member": "Ni(PF3)4", "note": "None up to 923 K in rev-vdW-DF2, r²SCAN+rVV10, optB88-vdW and RPBE. "}, {"member": "Ni(acac)2", "note": "No temperature can be given in rev-vdW-DF2, r²SCAN+rVV10, optB88-vdW and RPBE. As the precursor lands, a ligand already lets go of much of its hold on the metal, so its binding includes that, and its first barriers aren't those of the whole molecule. Whether a search finds such a form is partly chance, and can make similar precursors' binding differ by over 2 eV. The precursor's carbon has no sink in the model's main runs, so any that stays shuts the face, and limits the growth by assumption. A lack of deposition by the precursor alone, or a window's upper end, is therefore no sign that it's stable. In the other limit, if its carbon can also become graphite with no barrier, which may be too easy, the precursor alone still stops up to 650 °C in rev-vdW-DF2. Other residues, or fragments that don't reach bare C, can still shut the face, so that is no sign of stability either. Near or below the simulated amounts of O*, DFT's layers rebuild the face or react, so their saturation is unsure, and a real face may go on reacting."}, {"member": "Ni(dmap)2", "note": "Any metal from the precursor by itself grows at this compound face's rates, though it would soon cover the face, so such growth may be false. As the precursor lands, a ligand already lets go of much of its hold on the metal, so its binding includes that, and its first barriers aren't those of the whole molecule. Whether a search finds such a form is partly chance, and can make similar precursors' binding differ by over 2 eV. The precursor's carbon has no sink in the model's main runs, so any that stays shuts the face, and limits the growth by assumption. A lack of deposition by the precursor alone, or a window's upper end, is therefore no sign that it's stable. In the other limit, if its carbon can also become graphite with no barrier, which may be too easy, the precursor alone first goes on depositing at 200 °C in rev-vdW-DF2. Only bare C atoms and chains become graphite, so any other fragments can jam the face, and delay that by over 100 K. Near or below the simulated amounts of Ni* and O*, DFT's layers rebuild the face or react, so their saturation is unsure, and a real face may go on reacting."}, {"member": "Ni(iPr-amd)2", "note": "No temperature can be given in optB88-vdW and RPBE. With shared crowding, 623 K. Any metal from the precursor by itself grows at this compound face's rates, though it would soon cover the face, so such growth may be false. As the precursor lands, a ligand already lets go of much of its hold on the metal, so its binding includes that, and its first barriers aren't those of the whole molecule. Whether a search finds such a form is partly chance, and can make similar precursors' binding differ by over 2 eV. The precursor's carbon has no sink in the model's main runs, so any that stays shuts the face, and limits the growth by assumption. A lack of deposition by the precursor alone, or a window's upper end, is therefore no sign that it's stable. In the other limit, if its carbon can also become graphite with no barrier, which may be too easy, the precursor alone still stops up to 650 °C in rev-vdW-DF2. Other residues, or fragments that don't reach bare C, can still shut the face, so that is no sign of stability either. Near or below the simulated amounts of N*, DFT's layers rebuild the face or react, so their saturation is unsure, and a real face may go on reacting.", "rev-vdW-DF2": 873.0, "r²SCAN+rVV10": 923.0}, {"member": "Ni(iPr-dad)2", "note": "With shared crowding, none. Any metal from the precursor by itself grows at this compound face's rates, though it would soon cover the face, so such growth may be false. The precursor's carbon has no sink in the model's main runs, so any that stays shuts the face, and limits the growth by assumption. A lack of deposition by the precursor alone, or a window's upper end, is therefore no sign that it's stable. In the other limit, if its carbon can also become graphite with no barrier, which may be too easy, the precursor alone first goes on depositing at 625 °C in rev-vdW-DF2. Only bare C atoms and chains become graphite, so any other fragments can jam the face, and delay that by over 100 K. Near or below the simulated amounts of N*, DFT's layers rebuild the face or react, so their saturation is unsure, and a real face may go on reacting.", "r²SCAN+rVV10": 823.0, "optB88-vdW": 873.0}, {"member": "Ni(tmeda)Cl2", "note": "Any metal from the precursor by itself grows at this compound face's rates, though it would soon cover the face, so such growth may be false. The precursor's carbon has no sink in the model's main runs, so any that stays shuts the face, and limits the growth by assumption. A lack of deposition by the precursor alone, or a window's upper end, is therefore no sign that it's stable. Only bare C atoms and chains become graphite, so any other fragments can jam the face, and delay that by over 100 K. Each functional takes free Ni(tmeda)Cl2 at its own lowest spin, with 0 unpaired electrons in rev-vdW-DF2, but 2 in r²SCAN+rVV10 and 2 in RPBE. On the face they all began from rev-vdW-DF2's spin, so one that favours another may bind it too weakly, by up to several tenths of an eV. Near or below the simulated amounts of Ni*, DFT's layers rebuild the face or react, so their saturation is unsure, and a real face may go on reacting."}, {"member": "NiCl2", "note": "For this halide the functionals may err downhill. rev-vdW-DF2's enthalpy of NiCl2(g) → Ni(s) + Cl2(g) at 25 °C is 0.29 eV, 63% under CCSD(T)'s 0.78 (which uses the metal's measured sublimation), and optB88-vdW's is near it. So their growth, above all by the precursor alone, may be false or begin too cold. Any metal from the precursor by itself grows at this compound face's rates, though it would soon cover the face, so such growth may be false. In rev-vdW-DF2 NiCl2's dose is over 10,000 times its vapour pressure at 50 to 275 °C, so it would probably just condense there. The model doesn't let it, so any growth there may be false. Near or below the simulated amounts of Ni*, DFT's layers rebuild the face or react, so their saturation is unsure, and a real face may go on reacting.", "rev-vdW-DF2": 448.0, "r²SCAN+rVV10": 923.0, "RPBE": 898.0}, {"member": "NiCp(NO)", "note": "Any metal from the precursor by itself grows at this compound face's rates, though it would soon cover the face, so such growth may be false. The precursor's carbon has no sink in the model's main runs, so any that stays shuts the face, and limits the growth by assumption. A lack of deposition by the precursor alone, or a window's upper end, is therefore no sign that it's stable. In the other limit, if its carbon can also become graphite with no barrier, which may be too easy, the precursor alone still stops up to 650 °C in rev-vdW-DF2. Other residues, or fragments that don't reach bare C, can still shut the face, so that is no sign of stability either.", "rev-vdW-DF2": 823.0, "r²SCAN+rVV10": 873.0, "optB88-vdW": 823.0, "RPBE": 823.0}, {"member": "NiCp2", "note": "No temperature can be given in r²SCAN+rVV10 and RPBE. Any metal from the precursor by itself grows at this compound face's rates, though it would soon cover the face, so such growth may be false. The precursor's carbon has no sink in the model's main runs, so any that stays shuts the face, and limits the growth by assumption. A lack of deposition by the precursor alone, or a window's upper end, is therefore no sign that it's stable. In the other limit, if its carbon can also become graphite with no barrier, which may be too easy, the precursor alone first goes on depositing at 375 °C in rev-vdW-DF2. Only bare C atoms and chains become graphite, so any other fragments can jam the face, and delay that by over 100 K.", "rev-vdW-DF2": 723.0, "optB88-vdW": 723.0}]}, {"quantity": "the lowest temperature at which one dose of the precursor by itself leaves a C atom a nm² in broken ligands, in K", "methods_and_checks": ["Our own mean-field simulations of thermal ALD on one face of the film, every 25 °C from 50 to 650 °C, with rate constants from plane-wave DFT: rev-vdW-DF2's structures and vibrations, and each functional's single points. Doses are 10 Pa of the precursor for 2 s and 100 Pa of each co-reactant for 10 s. optB88-vdW is close kin to rev-vdW-DF2, and RPBE has no dispersion, which can give a molecule a false barrier to landing. The model has only the film's own surface and buries free carbon only where a quantity says so, so it can miss the decomposition that ends a real window. It assumes that by-products never return, so that an uphill cycle can run, that a dose of Si or B limits itself, and that just one layer of a compound film can react in a cycle, and mixes freely. It also assumes that H and a co-reactant's own species don't crowd the precursor's, though in DFT's layers they do. Many windows rest on that, so a note gives rev-vdW-DF2's value with shared crowding where it differs. Each cycle has its own list of steps, whose choice can change a carbon-bearing precursor's growth hundreds of times, and decide whether there is any. A full layer can jam, since a step's products need their whole size in it, which can give a false lack of growth. Growth can be very sensitive to those sizes: making one residue 7% smaller cut one cycle's a hundredfold, and giving fragments that differ only in H their own sizes, in place of one, moved some onsets by over 200 K, in several functionals alike. Growth counts as the film's where it's near its composition, the precursor doesn't go on depositing with its residues, and no one foreign solid stays favoured, with over one atom a nm² of its foreign elements on the face, through all the doses (in unlimited growth, the precursor's) of the last cycle, or of most of the last ones where they swing. One usually is after some dose, so a real film may be impure. Growth doesn't count as self-limited where a longer dose of the precursor, or of a co-reactant with Al or Zn, was found to raise the deposit steeply, to several layers. All four functionals put every checked deposition from a halide, a carbonyl or RuO4 too far uphill, by about half of its enthalpy's mean size, so a lack of growth, or etching, may be false even where they agree. This model missed our pass mark against published processes (70% of each outcome right, and temperatures within 50 K, better than guessing their median and 75% in order). So did an earlier version, whose cases guided its changes. It ran at its own doses, on flat faces, and is fitted to no case, but wasn't built blind to any. Growth counted, self-limited or not, at any temperature that the paper tried, unless one foreign solid stayed favoured. The figures are rev-vdW-DF2's. Its new cases are too few for a pass. Of 6 processes that grew the metal, it grew it in 3, but all of those are just old cases with one more dose. In 6 that grew an oxide or a nitride, it grew no metal, but nothing else either. For 7 precursors, its temperatures of decomposition were a mean 219 K from the published ones (42% of the absolute temperature; +162 K with its sign), or 120 K (23%; +40 K) if their carbon can become graphite, against 85 K for guessing their median. Many of the published ones are only upper bounds, and one is disputed. On the old cases, which are no test of the changes, it grew the metal in 19 of the 24 that did (RPBE in 4, and rev-vdW-DF2 in 2 if every adsorbate crowds every other), and wrongly in 3 of the 11 that didn't. It was off by 78 K (16%; +58 K) in 18 lowest reported temperatures of growth, against 47 K for guessing, and by 267 K (50%; +255 K) in 8 of decomposition, or 126 K (24%; +37 K) with graphite, against 86 K. Temperatures outside 50 to 650 °C count as those ends, and without graphite 9 of the 15 precursors didn't decompose below 650 °C. Most of the processes that grew the metal burn the ligands of Ru, Rh or Ir, and none confirms the model's growth from a chloride, or of a silicide or an aluminide. The model also missed our pass mark on published processes for Co, Cu, Ni, Pt, W and four nitrides, with no silicide or aluminide among them. They were listed beforehand, but the model was then changed after runs on closely related cycles, and a few weren't calculated. In rev-vdW-DF2 it grew the metal in 13 of 15 that did (7 if every adsorbate crowds every other, and 4 in RPBE), though two of those were only a Cu precursor's own decomposition. The count stayed at 13 until more of nitrogen's steps were added, which made it 14, but that came after these results had been seen, so the gain is no test. It grew the metal in just 2 of 12 more that had been set aside as poorer tests. It grew a conducting nitride in 2 of 10 that did, and only from 450 °C. Of 28 that gave an oxide, another nitride or nothing, it wrongly grew the conductor in 11 (4 with that crowding), and nothing in 14. With O₂ or O₃ as the only co-reactant, all 12 processes of Co, Cu, Ni and W really gave oxides, but it gave the metal in 7. It was off by a mean 122 K (23% of the absolute temperature; +89 K with its sign) in 11 lowest reported temperatures of growth, most of all on the nitrides, against 79 K for guessing their median. In 11 temperatures of decomposition, many only bounds and none on Cu or Ni, it was off by 264 K (51%; +264 K), or 135 K (26%; +84 K) with graphite, against 66 K. Those figures count as 650 °C the 2 that didn't grow below that, and the 7 that didn't decompose (1 with graphite)."], "members": [{"member": "Ni(CH2CHCH2)2", "note": "Perhaps lower in rev-vdW-DF2, r²SCAN+rVV10, optB88-vdW and RPBE. With shared crowding, 373 K. Any metal from the precursor by itself grows at this compound face's rates, though it would soon cover the face, so such growth may be false. As the precursor lands, a ligand already lets go of much of its hold on the metal, so its binding includes that, and its first barriers aren't those of the whole molecule. Whether a search finds such a form is partly chance, and can make similar precursors' binding differ by over 2 eV. The precursor's carbon has no sink in the model's main runs, so any that stays shuts the face, and limits the growth by assumption. A lack of deposition by the precursor alone, or a window's upper end, is therefore no sign that it's stable. In the other limit, if its carbon can also become graphite with no barrier, which may be too easy, the precursor alone first goes on depositing at 150 °C in rev-vdW-DF2. Only bare C atoms and chains become graphite, so any other fragments can jam the face, and delay that by over 100 K. Near or below the simulated amounts of Ni*, DFT's layers rebuild the face or react, so their saturation is unsure, and a real face may go on reacting."}, {"member": "Ni(CH2CHCH2)Cp", "note": "Perhaps lower in rev-vdW-DF2, r²SCAN+rVV10, optB88-vdW and RPBE. With shared crowding, 348 K. Any metal from the precursor by itself grows at this compound face's rates, though it would soon cover the face, so such growth may be false. As the precursor lands, a ligand already lets go of much of its hold on the metal, so its binding includes that, and its first barriers aren't those of the whole molecule. Whether a search finds such a form is partly chance, and can make similar precursors' binding differ by over 2 eV. The precursor's carbon has no sink in the model's main runs, so any that stays shuts the face, and limits the growth by assumption. A lack of deposition by the precursor alone, or a window's upper end, is therefore no sign that it's stable. In the other limit, if its carbon can also become graphite with no barrier, which may be too easy, the precursor alone first goes on depositing at 175 °C in rev-vdW-DF2. Only bare C atoms and chains become graphite, so any other fragments can jam the face, and delay that by over 100 K. Near or below the simulated amounts of Ni*, DFT's layers rebuild the face or react, so their saturation is unsure, and a real face may go on reacting."}, {"member": "Ni(CO)4", "note": "None up to 923 K in RPBE. With shared crowding, none. Any metal from the precursor by itself grows at this compound face's rates, though it would soon cover the face, so such growth may be false. The precursor's carbon has no sink in the model's main runs, so any that stays shuts the face, and limits the growth by assumption. A lack of deposition by the precursor alone, or a window's upper end, is therefore no sign that it's stable. In the other limit, if its carbon can also become graphite with no barrier, which may be too easy, the precursor alone first goes on depositing at 50 °C in rev-vdW-DF2. Only bare C atoms and chains become graphite, so any other fragments can jam the face, and delay that by over 100 K. Near or below the simulated amounts of Ni*, DFT's layers rebuild the face or react, so their saturation is unsure, and a real face may go on reacting.", "r²SCAN+rVV10": 848.0, "optB88-vdW": 823.0}, {"member": "Ni(EtCp)2", "note": "None up to 923 K in RPBE. Perhaps lower in rev-vdW-DF2, r²SCAN+rVV10 and optB88-vdW. Any metal from the precursor by itself grows at this compound face's rates, though it would soon cover the face, so such growth may be false. The precursor's carbon has no sink in the model's main runs, so any that stays shuts the face, and limits the growth by assumption. A lack of deposition by the precursor alone, or a window's upper end, is therefore no sign that it's stable. In the other limit, if its carbon can also become graphite with no barrier, which may be too easy, the precursor alone first goes on depositing at 400 °C in rev-vdW-DF2. Only bare C atoms and chains become graphite, so any other fragments can jam the face, and delay that by over 100 K."}, {"member": "Ni(Me-amd)2", "note": "Perhaps lower in rev-vdW-DF2, r²SCAN+rVV10, optB88-vdW and RPBE. With shared crowding, 348 K. Any metal from the precursor by itself grows at this compound face's rates, though it would soon cover the face, so such growth may be false. As the precursor lands, a ligand already lets go of much of its hold on the metal, so its binding includes that, and its first barriers aren't those of the whole molecule. Whether a search finds such a form is partly chance, and can make similar precursors' binding differ by over 2 eV. The precursor's carbon has no sink in the model's main runs, so any that stays shuts the face, and limits the growth by assumption. A lack of deposition by the precursor alone, or a window's upper end, is therefore no sign that it's stable. In the other limit, if its carbon can also become graphite with no barrier, which may be too easy, the precursor alone first goes on depositing at 175 °C in rev-vdW-DF2. Only bare C atoms and chains become graphite, so any other fragments can jam the face, and delay that by over 100 K. Near or below the simulated amounts of Ni*, DFT's layers rebuild the face or react, so their saturation is unsure, and a real face may go on reacting."}, {"member": "Ni(acac)2", "note": "Perhaps lower in rev-vdW-DF2, r²SCAN+rVV10, optB88-vdW and RPBE. With shared crowding, 398 K. As the precursor lands, a ligand already lets go of much of its hold on the metal, so its binding includes that, and its first barriers aren't those of the whole molecule. Whether a search finds such a form is partly chance, and can make similar precursors' binding differ by over 2 eV. The precursor's carbon has no sink in the model's main runs, so any that stays shuts the face, and limits the growth by assumption. A lack of deposition by the precursor alone, or a window's upper end, is therefore no sign that it's stable. In the other limit, if its carbon can also become graphite with no barrier, which may be too easy, the precursor alone still stops up to 650 °C in rev-vdW-DF2. Other residues, or fragments that don't reach bare C, can still shut the face, so that is no sign of stability either. Near or below the simulated amounts of O*, DFT's layers rebuild the face or react, so their saturation is unsure, and a real face may go on reacting."}, {"member": "Ni(dmap)2", "note": "Perhaps lower in rev-vdW-DF2, r²SCAN+rVV10, optB88-vdW and RPBE. With shared crowding, 398 K. Any metal from the precursor by itself grows at this compound face's rates, though it would soon cover the face, so such growth may be false. As the precursor lands, a ligand already lets go of much of its hold on the metal, so its binding includes that, and its first barriers aren't those of the whole molecule. Whether a search finds such a form is partly chance, and can make similar precursors' binding differ by over 2 eV. The precursor's carbon has no sink in the model's main runs, so any that stays shuts the face, and limits the growth by assumption. A lack of deposition by the precursor alone, or a window's upper end, is therefore no sign that it's stable. In the other limit, if its carbon can also become graphite with no barrier, which may be too easy, the precursor alone first goes on depositing at 200 °C in rev-vdW-DF2. Only bare C atoms and chains become graphite, so any other fragments can jam the face, and delay that by over 100 K. Near or below the simulated amounts of Ni* and O*, DFT's layers rebuild the face or react, so their saturation is unsure, and a real face may go on reacting."}, {"member": "Ni(iPr-amd)2", "note": "Perhaps lower in rev-vdW-DF2, r²SCAN+rVV10, optB88-vdW and RPBE. Any metal from the precursor by itself grows at this compound face's rates, though it would soon cover the face, so such growth may be false. As the precursor lands, a ligand already lets go of much of its hold on the metal, so its binding includes that, and its first barriers aren't those of the whole molecule. Whether a search finds such a form is partly chance, and can make similar precursors' binding differ by over 2 eV. The precursor's carbon has no sink in the model's main runs, so any that stays shuts the face, and limits the growth by assumption. A lack of deposition by the precursor alone, or a window's upper end, is therefore no sign that it's stable. In the other limit, if its carbon can also become graphite with no barrier, which may be too easy, the precursor alone still stops up to 650 °C in rev-vdW-DF2. Other residues, or fragments that don't reach bare C, can still shut the face, so that is no sign of stability either. Near or below the simulated amounts of N*, DFT's layers rebuild the face or react, so their saturation is unsure, and a real face may go on reacting."}, {"member": "Ni(iPr-dad)2", "note": "Perhaps lower in rev-vdW-DF2, r²SCAN+rVV10, optB88-vdW and RPBE. Any metal from the precursor by itself grows at this compound face's rates, though it would soon cover the face, so such growth may be false. The precursor's carbon has no sink in the model's main runs, so any that stays shuts the face, and limits the growth by assumption. A lack of deposition by the precursor alone, or a window's upper end, is therefore no sign that it's stable. In the other limit, if its carbon can also become graphite with no barrier, which may be too easy, the precursor alone first goes on depositing at 625 °C in rev-vdW-DF2. Only bare C atoms and chains become graphite, so any other fragments can jam the face, and delay that by over 100 K. Near or below the simulated amounts of N*, DFT's layers rebuild the face or react, so their saturation is unsure, and a real face may go on reacting."}, {"member": "Ni(tmeda)Cl2", "note": "None up to 923 K in rev-vdW-DF2 and RPBE. Any metal from the precursor by itself grows at this compound face's rates, though it would soon cover the face, so such growth may be false. The precursor's carbon has no sink in the model's main runs, so any that stays shuts the face, and limits the growth by assumption. A lack of deposition by the precursor alone, or a window's upper end, is therefore no sign that it's stable. Only bare C atoms and chains become graphite, so any other fragments can jam the face, and delay that by over 100 K. Each functional takes free Ni(tmeda)Cl2 at its own lowest spin, with 0 unpaired electrons in rev-vdW-DF2, but 2 in r²SCAN+rVV10 and 2 in RPBE. On the face they all began from rev-vdW-DF2's spin, so one that favours another may bind it too weakly, by up to several tenths of an eV. Near or below the simulated amounts of Ni*, DFT's layers rebuild the face or react, so their saturation is unsure, and a real face may go on reacting.", "optB88-vdW": 723.0}, {"member": "NiCp(NO)", "note": "Perhaps lower in rev-vdW-DF2, r²SCAN+rVV10, optB88-vdW and RPBE. Any metal from the precursor by itself grows at this compound face's rates, though it would soon cover the face, so such growth may be false. The precursor's carbon has no sink in the model's main runs, so any that stays shuts the face, and limits the growth by assumption. A lack of deposition by the precursor alone, or a window's upper end, is therefore no sign that it's stable. In the other limit, if its carbon can also become graphite with no barrier, which may be too easy, the precursor alone still stops up to 650 °C in rev-vdW-DF2. Other residues, or fragments that don't reach bare C, can still shut the face, so that is no sign of stability either."}, {"member": "NiCp2", "note": "None up to 923 K in RPBE. Perhaps lower in rev-vdW-DF2, r²SCAN+rVV10 and optB88-vdW. Any metal from the precursor by itself grows at this compound face's rates, though it would soon cover the face, so such growth may be false. The precursor's carbon has no sink in the model's main runs, so any that stays shuts the face, and limits the growth by assumption. A lack of deposition by the precursor alone, or a window's upper end, is therefore no sign that it's stable. In the other limit, if its carbon can also become graphite with no barrier, which may be too easy, the precursor alone first goes on depositing at 375 °C in rev-vdW-DF2. Only bare C atoms and chains become graphite, so any other fragments can jam the face, and delay that by over 100 K."}]}, {"quantity": "the lowest temperature at which the precursor by itself goes on depositing if its carbon can also become graphite with no barrier, in K", "methods_and_checks": ["Our own mean-field simulations of thermal ALD on one face of the film, every 25 °C from 50 to 650 °C, with rate constants from plane-wave DFT: rev-vdW-DF2's structures and vibrations, and each functional's single points. Doses are 10 Pa of the precursor for 2 s and 100 Pa of each co-reactant for 10 s. optB88-vdW is close kin to rev-vdW-DF2, and RPBE has no dispersion, which can give a molecule a false barrier to landing. The model has only the film's own surface and buries free carbon only where a quantity says so, so it can miss the decomposition that ends a real window. It assumes that by-products never return, so that an uphill cycle can run, that a dose of Si or B limits itself, and that just one layer of a compound film can react in a cycle, and mixes freely. It also assumes that H and a co-reactant's own species don't crowd the precursor's, though in DFT's layers they do. Many windows rest on that, so a note gives rev-vdW-DF2's value with shared crowding where it differs. Each cycle has its own list of steps, whose choice can change a carbon-bearing precursor's growth hundreds of times, and decide whether there is any. A full layer can jam, since a step's products need their whole size in it, which can give a false lack of growth. Growth can be very sensitive to those sizes: making one residue 7% smaller cut one cycle's a hundredfold, and giving fragments that differ only in H their own sizes, in place of one, moved some onsets by over 200 K, in several functionals alike. Growth counts as the film's where it's near its composition, the precursor doesn't go on depositing with its residues, and no one foreign solid stays favoured, with over one atom a nm² of its foreign elements on the face, through all the doses (in unlimited growth, the precursor's) of the last cycle, or of most of the last ones where they swing. One usually is after some dose, so a real film may be impure. Growth doesn't count as self-limited where a longer dose of the precursor, or of a co-reactant with Al or Zn, was found to raise the deposit steeply, to several layers. All four functionals put every checked deposition from a halide, a carbonyl or RuO4 too far uphill, by about half of its enthalpy's mean size, so a lack of growth, or etching, may be false even where they agree. This model missed our pass mark against published processes (70% of each outcome right, and temperatures within 50 K, better than guessing their median and 75% in order). So did an earlier version, whose cases guided its changes. It ran at its own doses, on flat faces, and is fitted to no case, but wasn't built blind to any. Growth counted, self-limited or not, at any temperature that the paper tried, unless one foreign solid stayed favoured. The figures are rev-vdW-DF2's. Its new cases are too few for a pass. Of 6 processes that grew the metal, it grew it in 3, but all of those are just old cases with one more dose. In 6 that grew an oxide or a nitride, it grew no metal, but nothing else either. For 7 precursors, its temperatures of decomposition were a mean 219 K from the published ones (42% of the absolute temperature; +162 K with its sign), or 120 K (23%; +40 K) if their carbon can become graphite, against 85 K for guessing their median. Many of the published ones are only upper bounds, and one is disputed. On the old cases, which are no test of the changes, it grew the metal in 19 of the 24 that did (RPBE in 4, and rev-vdW-DF2 in 2 if every adsorbate crowds every other), and wrongly in 3 of the 11 that didn't. It was off by 78 K (16%; +58 K) in 18 lowest reported temperatures of growth, against 47 K for guessing, and by 267 K (50%; +255 K) in 8 of decomposition, or 126 K (24%; +37 K) with graphite, against 86 K. Temperatures outside 50 to 650 °C count as those ends, and without graphite 9 of the 15 precursors didn't decompose below 650 °C. Most of the processes that grew the metal burn the ligands of Ru, Rh or Ir, and none confirms the model's growth from a chloride, or of a silicide or an aluminide. The model also missed our pass mark on published processes for Co, Cu, Ni, Pt, W and four nitrides, with no silicide or aluminide among them. They were listed beforehand, but the model was then changed after runs on closely related cycles, and a few weren't calculated. In rev-vdW-DF2 it grew the metal in 13 of 15 that did (7 if every adsorbate crowds every other, and 4 in RPBE), though two of those were only a Cu precursor's own decomposition. The count stayed at 13 until more of nitrogen's steps were added, which made it 14, but that came after these results had been seen, so the gain is no test. It grew the metal in just 2 of 12 more that had been set aside as poorer tests. It grew a conducting nitride in 2 of 10 that did, and only from 450 °C. Of 28 that gave an oxide, another nitride or nothing, it wrongly grew the conductor in 11 (4 with that crowding), and nothing in 14. With O₂ or O₃ as the only co-reactant, all 12 processes of Co, Cu, Ni and W really gave oxides, but it gave the metal in 7. It was off by a mean 122 K (23% of the absolute temperature; +89 K with its sign) in 11 lowest reported temperatures of growth, most of all on the nitrides, against 79 K for guessing their median. In 11 temperatures of decomposition, many only bounds and none on Cu or Ni, it was off by 264 K (51%; +264 K), or 135 K (26%; +84 K) with graphite, against 66 K. Those figures count as 650 °C the 2 that didn't grow below that, and the 7 that didn't decompose (1 with graphite)."], "members": [{"member": "Ni(CH2CHCH2)2", "note": "Any metal from the precursor by itself grows at this compound face's rates, though it would soon cover the face, so such growth may be false. As the precursor lands, a ligand already lets go of much of its hold on the metal, so its binding includes that, and its first barriers aren't those of the whole molecule. Whether a search finds such a form is partly chance, and can make similar precursors' binding differ by over 2 eV. The precursor's carbon has no sink in the model's main runs, so any that stays shuts the face, and limits the growth by assumption. A lack of deposition by the precursor alone, or a window's upper end, is therefore no sign that it's stable. In the other limit, if its carbon can also become graphite with no barrier, which may be too easy, the precursor alone first goes on depositing at 150 °C in rev-vdW-DF2. Only bare C atoms and chains become graphite, so any other fragments can jam the face, and delay that by over 100 K. Near or below the simulated amounts of Ni*, DFT's layers rebuild the face or react, so their saturation is unsure, and a real face may go on reacting.", "rev-vdW-DF2": 423.0, "r²SCAN+rVV10": 448.0, "optB88-vdW": 423.0}, {"member": "Ni(CH2CHCH2)Cp", "note": "Any metal from the precursor by itself grows at this compound face's rates, though it would soon cover the face, so such growth may be false. As the precursor lands, a ligand already lets go of much of its hold on the metal, so its binding includes that, and its first barriers aren't those of the whole molecule. Whether a search finds such a form is partly chance, and can make similar precursors' binding differ by over 2 eV. The precursor's carbon has no sink in the model's main runs, so any that stays shuts the face, and limits the growth by assumption. A lack of deposition by the precursor alone, or a window's upper end, is therefore no sign that it's stable. In the other limit, if its carbon can also become graphite with no barrier, which may be too easy, the precursor alone first goes on depositing at 175 °C in rev-vdW-DF2. Only bare C atoms and chains become graphite, so any other fragments can jam the face, and delay that by over 100 K. Near or below the simulated amounts of Ni*, DFT's layers rebuild the face or react, so their saturation is unsure, and a real face may go on reacting.", "rev-vdW-DF2": 448.0}, {"member": "Ni(CO)4", "note": "Perhaps lower in rev-vdW-DF2 and optB88-vdW. Any metal from the precursor by itself grows at this compound face's rates, though it would soon cover the face, so such growth may be false. The precursor's carbon has no sink in the model's main runs, so any that stays shuts the face, and limits the growth by assumption. A lack of deposition by the precursor alone, or a window's upper end, is therefore no sign that it's stable. In the other limit, if its carbon can also become graphite with no barrier, which may be too easy, the precursor alone first goes on depositing at 50 °C in rev-vdW-DF2. Only bare C atoms and chains become graphite, so any other fragments can jam the face, and delay that by over 100 K. Near or below the simulated amounts of Ni*, DFT's layers rebuild the face or react, so their saturation is unsure, and a real face may go on reacting.", "r²SCAN+rVV10": 348.0, "RPBE": 598.0}, {"member": "Ni(EtCp)2", "note": "No temperature can be given in RPBE. With shared crowding, 448 K. Any metal from the precursor by itself grows at this compound face's rates, though it would soon cover the face, so such growth may be false. The precursor's carbon has no sink in the model's main runs, so any that stays shuts the face, and limits the growth by assumption. A lack of deposition by the precursor alone, or a window's upper end, is therefore no sign that it's stable. In the other limit, if its carbon can also become graphite with no barrier, which may be too easy, the precursor alone first goes on depositing at 400 °C in rev-vdW-DF2. Only bare C atoms and chains become graphite, so any other fragments can jam the face, and delay that by over 100 K.", "rev-vdW-DF2": 673.0, "r²SCAN+rVV10": 723.0}, {"member": "Ni(Me-amd)2", "note": "Any metal from the precursor by itself grows at this compound face's rates, though it would soon cover the face, so such growth may be false. As the precursor lands, a ligand already lets go of much of its hold on the metal, so its binding includes that, and its first barriers aren't those of the whole molecule. Whether a search finds such a form is partly chance, and can make similar precursors' binding differ by over 2 eV. The precursor's carbon has no sink in the model's main runs, so any that stays shuts the face, and limits the growth by assumption. A lack of deposition by the precursor alone, or a window's upper end, is therefore no sign that it's stable. In the other limit, if its carbon can also become graphite with no barrier, which may be too easy, the precursor alone first goes on depositing at 175 °C in rev-vdW-DF2. Only bare C atoms and chains become graphite, so any other fragments can jam the face, and delay that by over 100 K. Near or below the simulated amounts of Ni*, DFT's layers rebuild the face or react, so their saturation is unsure, and a real face may go on reacting.", "rev-vdW-DF2": 448.0, "optB88-vdW": 448.0, "RPBE": 423.0}, {"member": "Ni(acac)2", "note": "No temperature can be given in rev-vdW-DF2, r²SCAN+rVV10, optB88-vdW and RPBE. As the precursor lands, a ligand already lets go of much of its hold on the metal, so its binding includes that, and its first barriers aren't those of the whole molecule. Whether a search finds such a form is partly chance, and can make similar precursors' binding differ by over 2 eV. The precursor's carbon has no sink in the model's main runs, so any that stays shuts the face, and limits the growth by assumption. A lack of deposition by the precursor alone, or a window's upper end, is therefore no sign that it's stable. In the other limit, if its carbon can also become graphite with no barrier, which may be too easy, the precursor alone still stops up to 650 °C in rev-vdW-DF2. Other residues, or fragments that don't reach bare C, can still shut the face, so that is no sign of stability either. Near or below the simulated amounts of O*, DFT's layers rebuild the face or react, so their saturation is unsure, and a real face may go on reacting."}, {"member": "Ni(dmap)2", "note": "Any metal from the precursor by itself grows at this compound face's rates, though it would soon cover the face, so such growth may be false. As the precursor lands, a ligand already lets go of much of its hold on the metal, so its binding includes that, and its first barriers aren't those of the whole molecule. Whether a search finds such a form is partly chance, and can make similar precursors' binding differ by over 2 eV. The precursor's carbon has no sink in the model's main runs, so any that stays shuts the face, and limits the growth by assumption. A lack of deposition by the precursor alone, or a window's upper end, is therefore no sign that it's stable. In the other limit, if its carbon can also become graphite with no barrier, which may be too easy, the precursor alone first goes on depositing at 200 °C in rev-vdW-DF2. Only bare C atoms and chains become graphite, so any other fragments can jam the face, and delay that by over 100 K. Near or below the simulated amounts of Ni* and O*, DFT's layers rebuild the face or react, so their saturation is unsure, and a real face may go on reacting."}, {"member": "Ni(iPr-amd)2", "note": "No temperature can be given in rev-vdW-DF2, r²SCAN+rVV10, optB88-vdW and RPBE. With shared crowding, 573 K. Any metal from the precursor by itself grows at this compound face's rates, though it would soon cover the face, so such growth may be false. As the precursor lands, a ligand already lets go of much of its hold on the metal, so its binding includes that, and its first barriers aren't those of the whole molecule. Whether a search finds such a form is partly chance, and can make similar precursors' binding differ by over 2 eV. The precursor's carbon has no sink in the model's main runs, so any that stays shuts the face, and limits the growth by assumption. A lack of deposition by the precursor alone, or a window's upper end, is therefore no sign that it's stable. In the other limit, if its carbon can also become graphite with no barrier, which may be too easy, the precursor alone still stops up to 650 °C in rev-vdW-DF2. Other residues, or fragments that don't reach bare C, can still shut the face, so that is no sign of stability either. Near or below the simulated amounts of N*, DFT's layers rebuild the face or react, so their saturation is unsure, and a real face may go on reacting."}, {"member": "Ni(iPr-dad)2", "note": "No temperature can be given in r²SCAN+rVV10 and optB88-vdW. With shared crowding, none. Any metal from the precursor by itself grows at this compound face's rates, though it would soon cover the face, so such growth may be false. The precursor's carbon has no sink in the model's main runs, so any that stays shuts the face, and limits the growth by assumption. A lack of deposition by the precursor alone, or a window's upper end, is therefore no sign that it's stable. In the other limit, if its carbon can also become graphite with no barrier, which may be too easy, the precursor alone first goes on depositing at 625 °C in rev-vdW-DF2. Only bare C atoms and chains become graphite, so any other fragments can jam the face, and delay that by over 100 K. Near or below the simulated amounts of N*, DFT's layers rebuild the face or react, so their saturation is unsure, and a real face may go on reacting.", "rev-vdW-DF2": 898.0}, {"member": "Ni(tmeda)Cl2", "note": "Any metal from the precursor by itself grows at this compound face's rates, though it would soon cover the face, so such growth may be false. The precursor's carbon has no sink in the model's main runs, so any that stays shuts the face, and limits the growth by assumption. A lack of deposition by the precursor alone, or a window's upper end, is therefore no sign that it's stable. Only bare C atoms and chains become graphite, so any other fragments can jam the face, and delay that by over 100 K. Each functional takes free Ni(tmeda)Cl2 at its own lowest spin, with 0 unpaired electrons in rev-vdW-DF2, but 2 in r²SCAN+rVV10 and 2 in RPBE. On the face they all began from rev-vdW-DF2's spin, so one that favours another may bind it too weakly, by up to several tenths of an eV. Near or below the simulated amounts of Ni*, DFT's layers rebuild the face or react, so their saturation is unsure, and a real face may go on reacting."}, {"member": "NiCp(NO)", "note": "No temperature can be given in rev-vdW-DF2, r²SCAN+rVV10, optB88-vdW and RPBE. Any metal from the precursor by itself grows at this compound face's rates, though it would soon cover the face, so such growth may be false. The precursor's carbon has no sink in the model's main runs, so any that stays shuts the face, and limits the growth by assumption. A lack of deposition by the precursor alone, or a window's upper end, is therefore no sign that it's stable. In the other limit, if its carbon can also become graphite with no barrier, which may be too easy, the precursor alone still stops up to 650 °C in rev-vdW-DF2. Other residues, or fragments that don't reach bare C, can still shut the face, so that is no sign of stability either."}, {"member": "NiCp2", "note": "No temperature can be given in RPBE. With shared crowding, 673 K. Any metal from the precursor by itself grows at this compound face's rates, though it would soon cover the face, so such growth may be false. The precursor's carbon has no sink in the model's main runs, so any that stays shuts the face, and limits the growth by assumption. A lack of deposition by the precursor alone, or a window's upper end, is therefore no sign that it's stable. In the other limit, if its carbon can also become graphite with no barrier, which may be too easy, the precursor alone first goes on depositing at 375 °C in rev-vdW-DF2. Only bare C atoms and chains become graphite, so any other fragments can jam the face, and delay that by over 100 K.", "rev-vdW-DF2": 648.0, "r²SCAN+rVV10": 673.0, "optB88-vdW": 673.0}]}, {"quantity": "the width of the film's window of self-limited growth up to 400 °C, in K (25 for each temperature in it)", "methods_and_checks": ["Our own mean-field simulations of thermal ALD on one face of the film, every 25 °C from 50 to 650 °C, with rate constants from plane-wave DFT: rev-vdW-DF2's structures and vibrations, and each functional's single points. Doses are 10 Pa of the precursor for 2 s and 100 Pa of each co-reactant for 10 s. optB88-vdW is close kin to rev-vdW-DF2, and RPBE has no dispersion, which can give a molecule a false barrier to landing. The model has only the film's own surface and buries free carbon only where a quantity says so, so it can miss the decomposition that ends a real window. It assumes that by-products never return, so that an uphill cycle can run, that a dose of Si or B limits itself, and that just one layer of a compound film can react in a cycle, and mixes freely. It also assumes that H and a co-reactant's own species don't crowd the precursor's, though in DFT's layers they do. Many windows rest on that, so a note gives rev-vdW-DF2's value with shared crowding where it differs. Each cycle has its own list of steps, whose choice can change a carbon-bearing precursor's growth hundreds of times, and decide whether there is any. A full layer can jam, since a step's products need their whole size in it, which can give a false lack of growth. Growth can be very sensitive to those sizes: making one residue 7% smaller cut one cycle's a hundredfold, and giving fragments that differ only in H their own sizes, in place of one, moved some onsets by over 200 K, in several functionals alike. Growth counts as the film's where it's near its composition, the precursor doesn't go on depositing with its residues, and no one foreign solid stays favoured, with over one atom a nm² of its foreign elements on the face, through all the doses (in unlimited growth, the precursor's) of the last cycle, or of most of the last ones where they swing. One usually is after some dose, so a real film may be impure. Growth doesn't count as self-limited where a longer dose of the precursor, or of a co-reactant with Al or Zn, was found to raise the deposit steeply, to several layers. All four functionals put every checked deposition from a halide, a carbonyl or RuO4 too far uphill, by about half of its enthalpy's mean size, so a lack of growth, or etching, may be false even where they agree. This model missed our pass mark against published processes (70% of each outcome right, and temperatures within 50 K, better than guessing their median and 75% in order). So did an earlier version, whose cases guided its changes. It ran at its own doses, on flat faces, and is fitted to no case, but wasn't built blind to any. Growth counted, self-limited or not, at any temperature that the paper tried, unless one foreign solid stayed favoured. The figures are rev-vdW-DF2's. Its new cases are too few for a pass. Of 6 processes that grew the metal, it grew it in 3, but all of those are just old cases with one more dose. In 6 that grew an oxide or a nitride, it grew no metal, but nothing else either. For 7 precursors, its temperatures of decomposition were a mean 219 K from the published ones (42% of the absolute temperature; +162 K with its sign), or 120 K (23%; +40 K) if their carbon can become graphite, against 85 K for guessing their median. Many of the published ones are only upper bounds, and one is disputed. On the old cases, which are no test of the changes, it grew the metal in 19 of the 24 that did (RPBE in 4, and rev-vdW-DF2 in 2 if every adsorbate crowds every other), and wrongly in 3 of the 11 that didn't. It was off by 78 K (16%; +58 K) in 18 lowest reported temperatures of growth, against 47 K for guessing, and by 267 K (50%; +255 K) in 8 of decomposition, or 126 K (24%; +37 K) with graphite, against 86 K. Temperatures outside 50 to 650 °C count as those ends, and without graphite 9 of the 15 precursors didn't decompose below 650 °C. Most of the processes that grew the metal burn the ligands of Ru, Rh or Ir, and none confirms the model's growth from a chloride, or of a silicide or an aluminide. The model also missed our pass mark on published processes for Co, Cu, Ni, Pt, W and four nitrides, with no silicide or aluminide among them. They were listed beforehand, but the model was then changed after runs on closely related cycles, and a few weren't calculated. In rev-vdW-DF2 it grew the metal in 13 of 15 that did (7 if every adsorbate crowds every other, and 4 in RPBE), though two of those were only a Cu precursor's own decomposition. The count stayed at 13 until more of nitrogen's steps were added, which made it 14, but that came after these results had been seen, so the gain is no test. It grew the metal in just 2 of 12 more that had been set aside as poorer tests. It grew a conducting nitride in 2 of 10 that did, and only from 450 °C. Of 28 that gave an oxide, another nitride or nothing, it wrongly grew the conductor in 11 (4 with that crowding), and nothing in 14. With O₂ or O₃ as the only co-reactant, all 12 processes of Co, Cu, Ni and W really gave oxides, but it gave the metal in 7. It was off by a mean 122 K (23% of the absolute temperature; +89 K with its sign) in 11 lowest reported temperatures of growth, most of all on the nitrides, against 79 K for guessing their median. In 11 temperatures of decomposition, many only bounds and none on Cu or Ni, it was off by 264 K (51%; +264 K), or 135 K (26%; +84 K) with graphite, against 66 K. Those figures count as 650 °C the 2 that didn't grow below that, and the 7 that didn't decompose (1 with graphite)."], "members": [{"member": "Ni(CH2CHCH2)2", "note": "Any metal from the precursor by itself grows at this compound face's rates, though it would soon cover the face, so such growth may be false. As the precursor lands, a ligand already lets go of much of its hold on the metal, so its binding includes that, and its first barriers aren't those of the whole molecule. Whether a search finds such a form is partly chance, and can make similar precursors' binding differ by over 2 eV. The precursor's carbon has no sink in the model's main runs, so any that stays shuts the face, and limits the growth by assumption. A lack of deposition by the precursor alone, or a window's upper end, is therefore no sign that it's stable. In the other limit, if its carbon can also become graphite with no barrier, which may be too easy, the precursor alone first goes on depositing at 150 °C in rev-vdW-DF2. Only bare C atoms and chains become graphite, so any other fragments can jam the face, and delay that by over 100 K. Near or below the simulated amounts of Ni*, DFT's layers rebuild the face or react, so their saturation is unsure, and a real face may go on reacting.", "rev-vdW-DF2": 0.0, "r²SCAN+rVV10": 0.0, "optB88-vdW": 0.0, "RPBE": 0.0}, {"member": "Ni(CH2CHCH2)Cp", "note": "Any metal from the precursor by itself grows at this compound face's rates, though it would soon cover the face, so such growth may be false. As the precursor lands, a ligand already lets go of much of its hold on the metal, so its binding includes that, and its first barriers aren't those of the whole molecule. Whether a search finds such a form is partly chance, and can make similar precursors' binding differ by over 2 eV. The precursor's carbon has no sink in the model's main runs, so any that stays shuts the face, and limits the growth by assumption. A lack of deposition by the precursor alone, or a window's upper end, is therefore no sign that it's stable. In the other limit, if its carbon can also become graphite with no barrier, which may be too easy, the precursor alone first goes on depositing at 175 °C in rev-vdW-DF2. Only bare C atoms and chains become graphite, so any other fragments can jam the face, and delay that by over 100 K. Growth counts as self-limited at 450 to 475 °C in RPBE, though it's unlimited at a lower temperature. Only thresholds tell the two apart, so it may still rise in step with the dose. In rev-vdW-DF2 at 375 to 400 °C a dose converts or removes nearly all of the main solid in the one layer within reach, so with a deeper reach it might go on. Near or below the simulated amounts of Ni*, DFT's layers rebuild the face or react, so their saturation is unsure, and a real face may go on reacting.", "rev-vdW-DF2": 0.0, "r²SCAN+rVV10": 0.0, "optB88-vdW": 0.0, "RPBE": 0.0}, {"member": "Ni(CO)4", "note": "Any metal from the precursor by itself grows at this compound face's rates, though it would soon cover the face, so such growth may be false. The precursor's carbon has no sink in the model's main runs, so any that stays shuts the face, and limits the growth by assumption. A lack of deposition by the precursor alone, or a window's upper end, is therefore no sign that it's stable. In the other limit, if its carbon can also become graphite with no barrier, which may be too easy, the precursor alone first goes on depositing at 50 °C in rev-vdW-DF2. Only bare C atoms and chains become graphite, so any other fragments can jam the face, and delay that by over 100 K. Near or below the simulated amounts of Ni*, DFT's layers rebuild the face or react, so their saturation is unsure, and a real face may go on reacting.", "rev-vdW-DF2": 0.0, "r²SCAN+rVV10": 0.0, "optB88-vdW": 0.0, "RPBE": 0.0}, {"member": "Ni(EtCp)2", "note": "Any metal from the precursor by itself grows at this compound face's rates, though it would soon cover the face, so such growth may be false. The precursor's carbon has no sink in the model's main runs, so any that stays shuts the face, and limits the growth by assumption. A lack of deposition by the precursor alone, or a window's upper end, is therefore no sign that it's stable. In the other limit, if its carbon can also become graphite with no barrier, which may be too easy, the precursor alone first goes on depositing at 400 °C in rev-vdW-DF2. Only bare C atoms and chains become graphite, so any other fragments can jam the face, and delay that by over 100 K. Growth counts as self-limited at 325 to 400 °C in optB88-vdW, though it's unlimited at a lower temperature. Only thresholds tell the two apart, so it may still rise in step with the dose. ", "rev-vdW-DF2": 0.0, "r²SCAN+rVV10": 0.0, "optB88-vdW": 0.0, "RPBE": 0.0}, {"member": "Ni(Me-amd)2", "note": "Any metal from the precursor by itself grows at this compound face's rates, though it would soon cover the face, so such growth may be false. As the precursor lands, a ligand already lets go of much of its hold on the metal, so its binding includes that, and its first barriers aren't those of the whole molecule. Whether a search finds such a form is partly chance, and can make similar precursors' binding differ by over 2 eV. The precursor's carbon has no sink in the model's main runs, so any that stays shuts the face, and limits the growth by assumption. A lack of deposition by the precursor alone, or a window's upper end, is therefore no sign that it's stable. In the other limit, if its carbon can also become graphite with no barrier, which may be too easy, the precursor alone first goes on depositing at 175 °C in rev-vdW-DF2. Only bare C atoms and chains become graphite, so any other fragments can jam the face, and delay that by over 100 K. Growth counts as self-limited at 225 to 250 °C in r²SCAN+rVV10, though it's unlimited at a lower temperature. Only thresholds tell the two apart, so it may still rise in step with the dose. At 325 °C in optB88-vdW the cycles don't settle, but swing, and their mean is given. Such swings need the model's uniform layer, and may not be real. In rev-vdW-DF2 at 175 to 225 °C a dose converts or removes nearly all of the main solid in the one layer within reach, so with a deeper reach it might go on. Near or below the simulated amounts of Ni*, DFT's layers rebuild the face or react, so their saturation is unsure, and a real face may go on reacting.", "rev-vdW-DF2": 0.0, "r²SCAN+rVV10": 0.0, "optB88-vdW": 0.0, "RPBE": 0.0}, {"member": "Ni(PF3)4", "rev-vdW-DF2": 0.0, "r²SCAN+rVV10": 0.0, "optB88-vdW": 0.0, "RPBE": 0.0}, {"member": "Ni(acac)2", "note": "As the precursor lands, a ligand already lets go of much of its hold on the metal, so its binding includes that, and its first barriers aren't those of the whole molecule. Whether a search finds such a form is partly chance, and can make similar precursors' binding differ by over 2 eV. The precursor's carbon has no sink in the model's main runs, so any that stays shuts the face, and limits the growth by assumption. A lack of deposition by the precursor alone, or a window's upper end, is therefore no sign that it's stable. In the other limit, if its carbon can also become graphite with no barrier, which may be too easy, the precursor alone still stops up to 650 °C in rev-vdW-DF2. Other residues, or fragments that don't reach bare C, can still shut the face, so that is no sign of stability either. Near or below the simulated amounts of O*, DFT's layers rebuild the face or react, so their saturation is unsure, and a real face may go on reacting.", "rev-vdW-DF2": 0.0, "r²SCAN+rVV10": 0.0, "optB88-vdW": 0.0, "RPBE": 0.0}, {"member": "Ni(dmap)2", "note": "With shared crowding, 100 K. Any metal from the precursor by itself grows at this compound face's rates, though it would soon cover the face, so such growth may be false. As the precursor lands, a ligand already lets go of much of its hold on the metal, so its binding includes that, and its first barriers aren't those of the whole molecule. Whether a search finds such a form is partly chance, and can make similar precursors' binding differ by over 2 eV. The precursor's carbon has no sink in the model's main runs, so any that stays shuts the face, and limits the growth by assumption. A lack of deposition by the precursor alone, or a window's upper end, is therefore no sign that it's stable. In the other limit, if its carbon can also become graphite with no barrier, which may be too easy, the precursor alone first goes on depositing at 200 °C in rev-vdW-DF2. Only bare C atoms and chains become graphite, so any other fragments can jam the face, and delay that by over 100 K. In rev-vdW-DF2 at 200 to 350 °C a dose converts or removes nearly all of the main solid in the one layer within reach, so with a deeper reach it might go on. Near or below the simulated amounts of Ni* and O*, DFT's layers rebuild the face or react, so their saturation is unsure, and a real face may go on reacting.", "rev-vdW-DF2": 0.0, "r²SCAN+rVV10": 0.0, "optB88-vdW": 0.0, "RPBE": 0.0}, {"member": "Ni(iPr-amd)2", "note": "Any metal from the precursor by itself grows at this compound face's rates, though it would soon cover the face, so such growth may be false. As the precursor lands, a ligand already lets go of much of its hold on the metal, so its binding includes that, and its first barriers aren't those of the whole molecule. Whether a search finds such a form is partly chance, and can make similar precursors' binding differ by over 2 eV. The precursor's carbon has no sink in the model's main runs, so any that stays shuts the face, and limits the growth by assumption. A lack of deposition by the precursor alone, or a window's upper end, is therefore no sign that it's stable. In the other limit, if its carbon can also become graphite with no barrier, which may be too easy, the precursor alone still stops up to 650 °C in rev-vdW-DF2. Other residues, or fragments that don't reach bare C, can still shut the face, so that is no sign of stability either. Near or below the simulated amounts of N*, DFT's layers rebuild the face or react, so their saturation is unsure, and a real face may go on reacting.", "rev-vdW-DF2": 0.0, "r²SCAN+rVV10": 0.0, "optB88-vdW": 0.0}, {"member": "Ni(iPr-dad)2", "note": "Any metal from the precursor by itself grows at this compound face's rates, though it would soon cover the face, so such growth may be false. The precursor's carbon has no sink in the model's main runs, so any that stays shuts the face, and limits the growth by assumption. A lack of deposition by the precursor alone, or a window's upper end, is therefore no sign that it's stable. In the other limit, if its carbon can also become graphite with no barrier, which may be too easy, the precursor alone first goes on depositing at 625 °C in rev-vdW-DF2. Only bare C atoms and chains become graphite, so any other fragments can jam the face, and delay that by over 100 K. Growth counts as self-limited at 225 to 400 °C in RPBE, though it's unlimited at a lower temperature. Only thresholds tell the two apart, so it may still rise in step with the dose. Near or below the simulated amounts of N*, DFT's layers rebuild the face or react, so their saturation is unsure, and a real face may go on reacting.", "rev-vdW-DF2": 0.0, "r²SCAN+rVV10": 0.0, "optB88-vdW": 0.0}, {"member": "Ni(tmeda)Cl2", "note": "At 275 °C in rev-vdW-DF2; 300 °C in optB88-vdW; 275 °C in RPBE the deposit's ratio of Si to Ni is over an eighth off 1, so some or all of it is another silicide or the metal, though it counts as NiSi. Any metal from the precursor by itself grows at this compound face's rates, though it would soon cover the face, so such growth may be false. The precursor's carbon has no sink in the model's main runs, so any that stays shuts the face, and limits the growth by assumption. A lack of deposition by the precursor alone, or a window's upper end, is therefore no sign that it's stable. Only bare C atoms and chains become graphite, so any other fragments can jam the face, and delay that by over 100 K. Each functional takes free Ni(tmeda)Cl2 at its own lowest spin, with 0 unpaired electrons in rev-vdW-DF2, but 2 in r²SCAN+rVV10 and 2 in RPBE. On the face they all began from rev-vdW-DF2's spin, so one that favours another may bind it too weakly, by up to several tenths of an eV. In rev-vdW-DF2 at 175 to 400 °C a dose converts or removes nearly all of the main solid in the one layer within reach, so with a deeper reach it might go on. Near or below the simulated amounts of Ni*, DFT's layers rebuild the face or react, so their saturation is unsure, and a real face may go on reacting."}, {"member": "NiCl2", "note": "With shared crowding, 0 K. At 275 °C rev-vdW-DF2 favours solid NiCl2 after NiCl2, by 0.15 eV an atom. The model keeps such atoms on top, for another dose to remove, so a real film may be less pure, or that solid. At 300 °C in rev-vdW-DF2; 250 to 275 and 325 °C in optB88-vdW; 300 and 575 to 650 °C in RPBE the deposit's ratio of Si to Ni is over an eighth off 1, so some or all of it is another silicide or the metal, though it counts as NiSi. For this halide the functionals may err downhill. rev-vdW-DF2's enthalpy of NiCl2(g) → Ni(s) + Cl2(g) at 25 °C is 0.29 eV, 63% under CCSD(T)'s 0.78 (which uses the metal's measured sublimation), and optB88-vdW's is near it. So their growth, above all by the precursor alone, may be false or begin too cold. Any metal from the precursor by itself grows at this compound face's rates, though it would soon cover the face, so such growth may be false. In rev-vdW-DF2 NiCl2's dose is over 10,000 times its vapour pressure at 50 to 275 °C, so it would probably just condense there. The model doesn't let it, so any growth there may be false. Growth counts as self-limited at 250 to 300 °C in rev-vdW-DF2; 225 to 325 °C in optB88-vdW, though it's unlimited at a lower temperature. Only thresholds tell the two apart, so it may still rise in step with the dose. At 250 °C in r²SCAN+rVV10; 250 to 275 °C in optB88-vdW the cycles don't settle, but swing, and their mean is given. Such swings need the model's uniform layer, and may not be real. In rev-vdW-DF2 at 250 to 400 °C a dose converts or removes nearly all of the main solid in the one layer within reach, so with a deeper reach it might go on. Near or below the simulated amounts of Ni*, DFT's layers rebuild the face or react, so their saturation is unsure, and a real face may go on reacting.", "optB88-vdW": 100.0}, {"member": "NiCp(NO)", "note": "Any metal from the precursor by itself grows at this compound face's rates, though it would soon cover the face, so such growth may be false. The precursor's carbon has no sink in the model's main runs, so any that stays shuts the face, and limits the growth by assumption. A lack of deposition by the precursor alone, or a window's upper end, is therefore no sign that it's stable. In the other limit, if its carbon can also become graphite with no barrier, which may be too easy, the precursor alone still stops up to 650 °C in rev-vdW-DF2. Other residues, or fragments that don't reach bare C, can still shut the face, so that is no sign of stability either. ", "rev-vdW-DF2": 0.0, "r²SCAN+rVV10": 0.0, "optB88-vdW": 0.0, "RPBE": 0.0}, {"member": "NiCp2", "note": "Any metal from the precursor by itself grows at this compound face's rates, though it would soon cover the face, so such growth may be false. The precursor's carbon has no sink in the model's main runs, so any that stays shuts the face, and limits the growth by assumption. A lack of deposition by the precursor alone, or a window's upper end, is therefore no sign that it's stable. In the other limit, if its carbon can also become graphite with no barrier, which may be too easy, the precursor alone first goes on depositing at 375 °C in rev-vdW-DF2. Only bare C atoms and chains become graphite, so any other fragments can jam the face, and delay that by over 100 K. Growth counts as self-limited at 600 to 650 °C in rev-vdW-DF2; 600 to 650 °C in optB88-vdW, but may not be saturated, since at up to 100 K less the deposit rises steeply with a longer dose. ", "rev-vdW-DF2": 0.0, "r²SCAN+rVV10": 0.0, "optB88-vdW": 0.0, "RPBE": 0.0}]}]}